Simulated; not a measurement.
{"material": "F-43m VFeSb(110) on Pmc2₁ AlInN₂(100) [wurtzite (11-20)]", "family": "junctions of semiconductors and insulators", "design": {"substrate": "AlInN2", "film": "VFeSb", "fit": 1}, "method": "One abrupt interface between two stoichiometric slabs in vacuum, at 0 K, with the film strained to the substrate. Indices are on the axes of each space group's standard setting. Each crystal was relaxed beforehand in r²SCAN+rVV10 in VASP. The learned potential PET-MAD ranked its faces and endings, and with D3 chose the arrangement, and but for magnetic metals and some other magnets set the film's thinning and inner displacements and each slab's far face, which DFT holds as they are. r²SCAN+rVV10 in our DFT code (PAW, 480 eV, dipole correction) relaxed up to 6 Å on each side of the interface, and the same atoms of each slab alone, for up to three pairs of endings. The values are those of the pair with the highest work of separation less the cost of its two cuts, which is the potential's less what the bare slabs gain in DFT. Band edges are those of the unstrained bulk crystals in HSE06, plus any spin–orbit shift from r²SCAN in VASP, lined up by the atoms' potentials in each slab's middle, and followed to the interface along any field there.", "check_against_measurements": {"summary": "The valence offsets were compared with published measurements on 103 pairs, whatever face was measured, and the conduction offsets on 40, many of them derived from measured gaps. They were 0.91 and 0.93 eV off (root mean square). Half of the valence offsets were within 0.38 eV, but 19 missed by over 1 eV, and the worst by 3.9 eV. Sorted afterwards, those with a face that is said to be made neutral by a partly filled plane, or with a warning of a field, did no better than predicting no change, and those with a gap of over 6 eV were about 1.2 eV off. The work and the dipole are unchecked. About a fifth of the library was added after this comparison: most of its magnets, ordered alloys and semimetals, every crystal of over 24 atoms, and those with Pr, Nd or a noble gas.", "properties": {"valence offset": {"bar": "missed, with a mean error in a change of 0.92 eV, against a bar of 0.35 and 1.76 for predicting no change", "least_change_taken_as_resolved": "0.95 eV"}, "conduction offset": {"bar": "missed, with a mean error in a change of 0.70 eV, against a bar of 0.35 and 1.42 for predicting no change", "least_change_taken_as_resolved": "0.95 eV"}}}, "known_limit": "Our DFT code often warns that a k-mesh, which is shifted off Γ, lacks the crystal's symmetry. For 107 bulk crystals with that warning, the HSE06 gaps were within 0.1 eV of VASP's. Its effect on the slabs is untested.", "warnings": ["Under this face, AlInN₂'s ordered cell has planes with unlike shares of In and Al, where a random alloy's are alike. So its bare levels and the values belong to this ordering and ending, and needn't be the alloy's.", "AlInN₂ is a small ordered cell, which stands for a crystal whose mixed atoms are usually disordered. Its gap and band edges may differ from a random one's by a few tenths of an eV.", "Nothing tests how far the two crystals would react in time, or whether this interface could be grown. Other faces, endings or oxygen contents can give very different values."], "caution": "Some of these results are doubtful; see the notes after them.", "substrate": {"formula": "AlInN2", "space_group": "Pmc2_1", "lattice_lengths_A": [3.288, 5.762, 5.368], "face": "(100)", "cells_in_the_ending": 1, "outer_planes_before_relaxing": "Al₂N₂, In₂N₂ at 1.6 Å", "on_the_relaxed_bare_face": "each element's outermost atom lies at a depth of 0.0 Å for N, 0.3 Å for Al and 1.6 Å for In", "hse06_gap_eV": 2.51, "r2scan_rvv10_gap_without_spin_orbit_coupling_eV": 1.75, "spin_orbit_coupling_included": true, "bare_ionisation_energy_eV": 6.79, "bare_electron_affinity_eV": 4.28}, "film": {"formula": "VFeSb", "space_group": "F-43m", "lattice_lengths_A": [5.738, 5.738, 5.738], "face": "(110)", "cells_in_the_ending": 1, "outer_planes_before_relaxing": "VFeSb, VFeSb at 2.0 Å", "on_the_relaxed_bare_face": "each element's outermost atom lies at a depth of 0.0 Å for Sb, 0.4 Å for Fe and 0.5 Å for V", "note": "The lattice lengths are the unstrained crystal's, and the bare levels the strained film's.", "hse06_gap_eV": 1.44, "r2scan_rvv10_gap_without_spin_orbit_coupling_eV": 0.6, "spin_orbit_coupling_included": true, "bare_ionisation_energy_eV": 4.93, "bare_electron_affinity_eV": 3.48}, "fit": "4 cells of VFeSb(110) on 3 of AlInN₂(100), with [001] along [010], in 92.8 Å² and 276 atoms; the film is strained by +0.4% and −0.8% in the plane and +0.5% along its normal", "values": {"valence_offset_eV": 1.88, "conduction_offset_eV": 0.81, "work_of_separation_J_per_m2": 2.31, "shortest_distance_across_A": 1.94, "interface_dipole_eV": 0.02, "alignment": "staggered (type II), with the lower conduction edge in AlInN₂ and the higher valence edge in VFeSb"}, "standard_errors": {"valence_offset_eV": 0.2, "conduction_offset_eV": 0.2, "interface_dipole_eV": 0.2}, "definitions": {"valence_offset_eV": "The film's valence edge less the substrate's.", "conduction_offset_eV": "The film's conduction edge less the substrate's.", "work_of_separation_J_per_m2": "The energy to part the interface into two relaxed slabs, with the film still strained.", "shortest_distance_across_A": "The shortest distance between an atom of the substrate and one of the film.", "interface_dipole_eV": "How far joining raises the film's levels against the substrate's, from where a common vacuum level puts them.", "standard_errors": "Rough allowances for tied endings, a field in a slab, charge in r²SCAN's bands or a semimetal's gap on the k-mesh. They aren't statistical, and leave out the method's own error."}, "search": ["the learned potential PET-MAD, with D3's dispersion, relaxed 32 placings of 2 pairs of endings, and has a work of separation of 2.33 J/m² for this one", "AlInN₂ ends, before relaxing and in one cell of its face, in Al₂N₂, In₂N₂ at 1.6 Å", "VFeSb ends, before relaxing and in one cell of its face, in VFeSb, VFeSb at 2.0 Å", "AlInN₂'s indices are on its ordered cell's axes, and its (100) is the (11-20) face of its parent wurtzite"], "other_endings": ["in the same DFT with AlInN₂ ending in In₂N₂, Al₂N₂ at 1.6 Å, which ranks 0.11 J/m² behind: valence offset +1.51 eV, conduction offset +0.44 eV, dipole +0.72 eV and work of separation 2.20 J/m², with a bare ionisation energy of 5.72 eV for AlInN₂ and V–N nearest across (its joined cell's furthest atom, of V, moved 0.85 Å; less sure, for a field in a slab, next to no gap in the joined cell and states deep in a bare slab's gap)"], "bonding": "shortest distance across 1.94 Å (V–N, the film's atom first); contacts within 1.17 times their covalent radii and 0.7 Å of both atoms' shortest: V–N 6.5 per nm² at 1.94–2.34 Å, Fe–N 2.2 per nm² at 2.02–2.04 Å, Fe–Al 3.2 per nm² at 2.35–2.71 Å, V–Al 5.4 per nm² at 2.54–2.93 Å, Sb–Al 3.2 per nm² at 2.68–2.91 Å", "structure": {"cell_A": [[0.0, 5.762, 0.0], [-16.105, 0.0, 0.0], [0.0, 0.0, 53.76]], "symbols": "In In N N Al Al N N In In N N Al Al N N In In N N Al Al N N In In N N Al Al N N In In N N Al Al N N In In N N Al Al N N In In N N Al Al N N In In N N Al Al N N In In N N Al Al N N In In N N Al Al N N In In N N Al Al N N In In N N Al Al N N In In N N Al Al N N In In N N Al Al N N In In N N Al Al N N In In N N Al Al N N In In N N Al Al N N In In N N Al Al N N V Fe Sb V Fe Sb V Fe Sb V Fe Sb V Fe Sb V Fe Sb V Fe Sb V Fe Sb V Fe Sb V Fe Sb V Fe Sb V Fe Sb V Fe Sb V Fe Sb V Fe Sb V Fe Sb V Fe Sb V Fe Sb V Fe Sb V Fe Sb V Fe Sb V Fe Sb V Fe Sb V Fe Sb V Fe Sb V Fe Sb V Fe Sb V Fe Sb V Fe Sb V Fe Sb V Fe Sb V Fe Sb V Fe Sb V Fe Sb V Fe Sb V Fe Sb V Fe Sb V Fe Sb V Fe Sb V Fe Sb V Fe Sb V Fe Sb V Fe Sb V Fe Sb", "substrate_atoms": 144, "positions_from_the_learned_potential_A": [[-10.67, 4.85, 6.68], [-7.98, 0.91, 6.69], [-8.61, 4.69, 6.65], [-5.93, 1.07, 6.64], [-8.06, 3.81, 8.2], [-10.75, 1.95, 8.2], [-6.18, 3.65, 8.19], [-8.87, 2.11, 8.19], [-10.75, 4.75, 9.87], [-8.06, 1.01, 9.87], [-8.56, 4.67, 9.87], [-5.88, 1.1, 9.87], [-8.04, 3.81, 11.5], [-10.73, 1.96, 11.5], [-6.16, 3.65, 11.5], [-8.85, 2.11, 11.5], [-10.73, 4.75, 13.15], [-8.05, 1.01, 13.15], [-8.55, 4.67, 13.15], [-5.87, 1.09, 13.15], [-8.04, 3.81, 14.79], [-10.73, 1.96, 14.79], [-6.16, 3.65, 14.79], [-8.85, 2.11, 14.79], [-10.73, 4.75, 16.44], [-8.05, 1.01, 16.44], [-8.55, 4.67, 16.44], [-5.87, 1.09, 16.44], [-8.04, 3.81, 18.08], [-10.73, 1.96, 18.08], [-6.16, 3.65, 18.08], [-8.85, 2.11, 18.08], [-10.73, 4.75, 19.72], [-8.05, 1.01, 19.72], [-8.55, 4.67, 19.72], [-5.87, 1.09, 19.72], [-8.03, 3.82, 21.31], [-10.72, 1.96, 21.32], [-6.15, 3.66, 21.42], [-8.84, 2.11, 21.42], [-10.81, 4.76, 23.08], [-7.99, 1.06, 23.08], [-8.66, 4.78, 22.86], [-5.83, 1.0, 22.93], [-8.1, 3.9, 24.33], [-10.66, 1.98, 24.41], [-6.38, 3.45, 24.61], [-8.85, 2.25, 24.78], [-5.3, 4.85, 6.68], [-2.61, 0.91, 6.69], [-3.24, 4.69, 6.65], [-0.56, 1.07, 6.64], [-2.69, 3.81, 8.2], [-5.38, 1.95, 8.2], [-0.81, 3.65, 8.19], [-3.5, 2.11, 8.19], [-5.38, 4.75, 9.87], [-2.69, 1.01, 9.87], [-3.19, 4.67, 9.87], [-0.51, 1.1, 9.87], [-2.67, 3.81, 11.5], [-5.36, 1.96, 11.5], [-0.8, 3.65, 11.5], [-3.48, 2.11, 11.5], [-5.36, 4.75, 13.15], [-2.68, 1.01, 13.15], [-3.18, 4.67, 13.15], [-0.5, 1.09, 13.15], [-2.67, 3.81, 14.79], [-5.36, 1.96, 14.79], [-0.8, 3.65, 14.79], [-3.48, 2.11, 14.79], [-5.36, 4.75, 16.44], [-2.68, 1.01, 16.44], [-3.18, 4.67, 16.44], [-0.5, 1.09, 16.44], [-2.67, 3.81, 18.08], [-5.36, 1.96, 18.08], [-0.8, 3.65, 18.08], [-3.48, 2.11, 18.08], [-5.36, 4.75, 19.72], [-2.68, 1.01, 19.72], [-3.18, 4.67, 19.72], [-0.5, 1.09, 19.72], [-2.65, 3.81, 21.32], [-5.35, 1.95, 21.33], [-0.77, 3.64, 21.39], [-3.47, 2.11, 21.39], [-5.34, 4.68, 23.14], [-2.73, 1.03, 23.05], [-3.16, 4.72, 22.93], [-0.55, 0.98, 22.85], [-2.56, 3.86, 24.46], [-5.38, 1.92, 24.49], [-0.78, 3.51, 24.73], [-3.55, 2.33, 24.62], [-16.03, 4.85, 6.68], [-13.35, 0.91, 6.69], [-13.98, 4.69, 6.65], [-11.29, 1.07, 6.64], [-13.43, 3.81, 8.2], [-0.01, 1.95, 8.2], [-11.55, 3.65, 8.19], [-14.24, 2.11, 8.19], [-0.01, 4.75, 9.87], [-13.43, 1.01, 9.87], [-13.93, 4.67, 9.87], [-11.25, 1.1, 9.87], [-13.41, 3.81, 11.5], [-16.09, 1.96, 11.5], [-11.53, 3.65, 11.5], [-14.22, 2.11, 11.5], [-16.1, 4.75, 13.15], [-13.42, 1.01, 13.15], [-13.92, 4.67, 13.15], [-11.24, 1.09, 13.15], [-13.41, 3.81, 14.79], [-16.09, 1.96, 14.79], [-11.53, 3.65, 14.79], [-14.22, 2.11, 14.79], [-16.1, 4.75, 16.44], [-13.42, 1.01, 16.44], [-13.92, 4.67, 16.44], [-11.24, 1.09, 16.44], [-13.41, 3.81, 18.08], [-16.09, 1.96, 18.08], [-11.53, 3.65, 18.08], [-14.22, 2.11, 18.08], [-16.1, 4.75, 19.72], [-13.42, 1.01, 19.72], [-13.92, 4.67, 19.72], [-11.24, 1.09, 19.72], [-13.41, 3.8, 21.34], [-16.09, 1.94, 21.31], [-11.53, 3.66, 21.41], [-14.2, 2.09, 21.43], [-16.1, 4.68, 23.08], [-13.46, 1.03, 23.11], [-13.91, 4.69, 23.01], [-11.28, 1.07, 22.95], [-13.5, 3.76, 24.55], [-0.13, 1.83, 24.4], [-11.66, 3.53, 24.73], [-14.41, 2.17, 24.77], [-15.61, 2.68, 46.7], [-1.52, 1.3, 46.69], [-15.61, 5.52, 47.12], [-1.52, 5.69, 44.99], [-15.61, 4.2, 44.91], [-1.52, 2.8, 44.77], [-15.61, 2.79, 42.78], [-1.52, 1.36, 42.76], [-15.61, 5.66, 42.88], [-1.52, 5.71, 40.79], [-15.61, 4.28, 40.79], [-1.52, 2.83, 40.79], [-15.61, 2.83, 38.76], [-1.52, 1.4, 38.76], [-15.61, 5.71, 38.76], [-1.52, 5.71, 36.72], [-15.61, 4.28, 36.72], [-1.52, 2.83, 36.72], [-15.61, 2.83, 34.68], [-1.52, 1.4, 34.68], [-15.61, 5.71, 34.68], [-1.52, 5.71, 32.64], [-15.61, 4.28, 32.64], [-1.52, 2.83, 32.64], [-15.63, 2.83, 30.61], [-1.5, 1.4, 30.63], [-15.62, 5.7, 30.6], [-1.53, 5.65, 28.52], [-15.64, 4.29, 28.56], [-1.51, 2.76, 28.55], [-15.62, 2.97, 26.54], [-1.54, 1.19, 26.67], [-15.45, 5.68, 26.5], [-3.53, 2.68, 46.7], [-5.54, 1.3, 46.69], [-3.53, 5.52, 47.12], [-5.54, 5.69, 44.99], [-3.53, 4.2, 44.91], [-5.54, 2.8, 44.77], [-3.53, 2.79, 42.78], [-5.54, 1.36, 42.76], [-3.53, 5.66, 42.88], [-5.54, 5.71, 40.79], [-3.53, 4.28, 40.79], [-5.54, 2.83, 40.79], [-3.53, 2.83, 38.76], [-5.54, 1.4, 38.76], [-3.53, 5.71, 38.76], [-5.54, 5.71, 36.72], [-3.53, 4.28, 36.72], [-5.54, 2.83, 36.72], [-3.53, 2.83, 34.68], [-5.54, 1.4, 34.68], [-3.53, 5.71, 34.68], [-5.54, 5.71, 32.64], [-3.53, 4.28, 32.64], [-5.54, 2.83, 32.64], [-3.52, 2.81, 30.61], [-5.56, 1.33, 30.69], [-3.52, 5.69, 30.6], [-5.54, 5.53, 28.61], [-3.54, 4.14, 28.68], [-5.54, 2.7, 28.64], [-3.58, 2.26, 26.54], [-5.56, 1.15, 26.75], [-3.57, 5.31, 26.5], [-7.56, 2.68, 46.7], [-9.57, 1.3, 46.69], [-7.56, 5.52, 47.12], [-9.57, 5.69, 44.99], [-7.56, 4.2, 44.91], [-9.57, 2.8, 44.77], [-7.56, 2.79, 42.78], [-9.57, 1.36, 42.76], [-7.56, 5.66, 42.88], [-9.57, 5.71, 40.79], [-7.56, 4.28, 40.79], [-9.57, 2.83, 40.79], [-7.56, 2.83, 38.76], [-9.57, 1.4, 38.76], [-7.56, 5.71, 38.76], [-9.57, 5.71, 36.72], [-7.56, 4.28, 36.72], [-9.57, 2.83, 36.72], [-7.56, 2.83, 34.68], [-9.57, 1.4, 34.68], [-7.56, 5.71, 34.68], [-9.57, 5.71, 32.64], [-7.56, 4.28, 32.64], [-9.57, 2.83, 32.64], [-7.56, 2.81, 30.6], [-9.58, 1.42, 30.59], [-7.58, 5.69, 30.59], [-9.58, 5.72, 28.57], [-7.52, 4.2, 28.6], [-9.55, 2.84, 28.52], [-7.3, 2.59, 26.39], [-9.59, 1.48, 26.49], [-7.67, 5.55, 26.52], [-11.58, 2.68, 46.7], [-13.59, 1.3, 46.69], [-11.58, 5.52, 47.12], [-13.59, 5.69, 44.99], [-11.58, 4.2, 44.91], [-13.6, 2.8, 44.77], [-11.58, 2.79, 42.78], [-13.6, 1.36, 42.76], [-11.58, 5.66, 42.88], [-13.59, 5.71, 40.79], [-11.58, 4.28, 40.79], [-13.59, 2.83, 40.79], [-11.58, 2.83, 38.76], [-13.59, 1.4, 38.76], [-11.58, 5.71, 38.76], [-13.59, 5.71, 36.72], [-11.58, 4.28, 36.72], [-13.59, 2.83, 36.72], [-11.58, 2.83, 34.68], [-13.59, 1.4, 34.68], [-11.58, 5.71, 34.68], [-13.59, 5.71, 32.64], [-11.58, 4.28, 32.64], [-13.59, 2.83, 32.64], [-11.55, 2.85, 30.6], [-13.6, 1.4, 30.59], [-11.58, 5.73, 30.62], [-13.58, 0.05, 28.61], [-11.57, 4.36, 28.56], [-13.6, 2.92, 28.63], [-11.66, 2.94, 26.6], [-13.58, 1.71, 26.52], [-11.63, 0.13, 26.56]], "relaxed_positions_A": [[-10.67, 4.85, 6.68], [-7.98, 0.91, 6.69], [-8.61, 4.69, 6.65], [-5.93, 1.07, 6.64], [-8.06, 3.81, 8.2], [-10.75, 1.95, 8.2], [-6.18, 3.65, 8.19], [-8.87, 2.11, 8.19], [-10.75, 4.75, 9.87], [-8.06, 1.01, 9.87], [-8.56, 4.67, 9.87], [-5.88, 1.1, 9.87], [-8.04, 3.81, 11.5], [-10.73, 1.96, 11.5], [-6.16, 3.65, 11.5], [-8.85, 2.11, 11.5], [-10.73, 4.75, 13.15], [-8.05, 1.01, 13.15], [-8.55, 4.67, 13.15], [-5.87, 1.09, 13.15], [-8.04, 3.81, 14.79], [-10.73, 1.96, 14.79], [-6.16, 3.65, 14.79], [-8.85, 2.11, 14.79], [-10.73, 4.75, 16.44], [-8.05, 1.01, 16.44], [-8.55, 4.67, 16.44], [-5.87, 1.09, 16.44], [-8.04, 3.81, 18.08], [-10.73, 1.96, 18.08], [-6.16, 3.65, 18.08], [-8.85, 2.11, 18.08], [-10.73, 4.75, 19.72], [-8.05, 1.01, 19.72], [-8.55, 4.67, 19.72], [-5.87, 1.09, 19.72], [-8.03, 3.82, 21.33], [-10.72, 1.98, 21.34], [-6.15, 3.66, 21.39], [-8.84, 2.12, 21.41], [-10.82, 4.78, 23.11], [-7.99, 1.09, 23.12], [-8.67, 4.8, 22.86], [-5.84, 1.0, 22.92], [-8.1, 3.95, 24.37], [-10.68, 2.01, 24.43], [-6.37, 3.45, 24.54], [-8.86, 2.28, 24.79], [-5.3, 4.85, 6.68], [-2.61, 0.91, 6.69], [-3.24, 4.69, 6.65], [-0.56, 1.07, 6.64], [-2.69, 3.81, 8.2], [-5.38, 1.95, 8.2], [-0.81, 3.65, 8.19], [-3.5, 2.11, 8.19], [-5.38, 4.75, 9.87], [-2.69, 1.01, 9.87], [-3.19, 4.67, 9.87], [-0.51, 1.1, 9.87], [-2.67, 3.81, 11.5], [-5.36, 1.96, 11.5], [-0.8, 3.65, 11.5], [-3.48, 2.11, 11.5], [-5.36, 4.75, 13.15], [-2.68, 1.01, 13.15], [-3.18, 4.67, 13.15], [-0.5, 1.09, 13.15], [-2.67, 3.81, 14.79], [-5.36, 1.96, 14.79], [-0.8, 3.65, 14.79], [-3.48, 2.11, 14.79], [-5.36, 4.75, 16.44], [-2.68, 1.01, 16.44], [-3.18, 4.67, 16.44], [-0.5, 1.09, 16.44], [-2.67, 3.81, 18.08], [-5.36, 1.96, 18.08], [-0.8, 3.65, 18.08], [-3.48, 2.11, 18.08], [-5.36, 4.75, 19.72], [-2.68, 1.01, 19.72], [-3.18, 4.67, 19.72], [-0.5, 1.09, 19.72], [-2.66, 3.8, 21.33], [-5.35, 1.95, 21.34], [-0.77, 3.64, 21.37], [-3.47, 2.1, 21.38], [-5.35, 4.68, 23.14], [-2.74, 1.01, 23.07], [-3.17, 4.69, 22.93], [-0.56, 0.96, 22.84], [-2.6, 3.84, 24.5], [-5.4, 1.91, 24.52], [-0.82, 3.46, 24.71], [-3.53, 2.27, 24.64], [-16.03, 4.85, 6.68], [-13.35, 0.91, 6.69], [-13.98, 4.69, 6.65], [-11.29, 1.07, 6.64], [-13.43, 3.81, 8.2], [-0.01, 1.95, 8.2], [-11.55, 3.65, 8.19], [-14.24, 2.11, 8.19], [-0.01, 4.75, 9.87], [-13.43, 1.01, 9.87], [-13.93, 4.67, 9.87], [-11.25, 1.1, 9.87], [-13.41, 3.81, 11.5], [-16.09, 1.96, 11.5], [-11.53, 3.65, 11.5], [-14.22, 2.11, 11.5], [-16.1, 4.75, 13.15], [-13.42, 1.01, 13.15], [-13.92, 4.67, 13.15], [-11.24, 1.09, 13.15], [-13.41, 3.81, 14.79], [-16.09, 1.96, 14.79], [-11.53, 3.65, 14.79], [-14.22, 2.11, 14.79], [-16.1, 4.75, 16.44], [-13.42, 1.01, 16.44], [-13.92, 4.67, 16.44], [-11.24, 1.09, 16.44], [-13.41, 3.81, 18.08], [-16.09, 1.96, 18.08], [-11.53, 3.65, 18.08], [-14.22, 2.11, 18.08], [-16.1, 4.75, 19.72], [-13.42, 1.01, 19.72], [-13.92, 4.67, 19.72], [-11.24, 1.09, 19.72], [-13.41, 3.8, 21.37], [-16.09, 1.94, 21.32], [-11.53, 3.68, 21.41], [-14.2, 2.09, 21.41], [-16.12, 4.66, 23.11], [-13.48, 1.03, 23.13], [-13.93, 4.68, 23.01], [-11.3, 1.1, 22.95], [-13.54, 3.77, 24.62], [-0.13, 1.8, 24.41], [-11.67, 3.59, 24.79], [-14.41, 2.16, 24.74], [-15.63, 2.63, 46.73], [-1.53, 1.26, 46.72], [-15.62, 5.48, 47.15], [-1.53, 5.65, 45.02], [-15.63, 4.16, 44.94], [-1.53, 2.76, 44.81], [-15.62, 2.74, 42.82], [-1.53, 1.32, 42.8], [-15.63, 5.62, 42.92], [-1.53, 5.67, 40.83], [-15.62, 4.24, 40.83], [-1.53, 2.78, 40.83], [-15.62, 2.79, 38.79], [-1.53, 1.36, 38.79], [-15.62, 5.67, 38.79], [-1.53, 5.67, 36.75], [-15.62, 4.24, 36.75], [-1.53, 2.78, 36.75], [-15.62, 2.79, 34.71], [-1.53, 1.36, 34.71], [-15.62, 5.67, 34.71], [-1.53, 5.67, 32.67], [-15.62, 4.24, 32.67], [-1.53, 2.78, 32.67], [-15.65, 2.79, 30.64], [-1.5, 1.39, 30.63], [-15.65, 5.66, 30.62], [-1.57, 5.68, 28.49], [-15.63, 4.28, 28.53], [-1.54, 2.79, 28.57], [-15.58, 2.97, 26.56], [-1.58, 1.25, 26.63], [-15.5, 5.67, 26.5], [-3.55, 2.63, 46.73], [-5.56, 1.26, 46.72], [-3.55, 5.48, 47.15], [-5.56, 5.65, 45.02], [-3.55, 4.16, 44.94], [-5.56, 2.76, 44.81], [-3.54, 2.74, 42.82], [-5.56, 1.32, 42.8], [-3.55, 5.62, 42.92], [-5.56, 5.67, 40.83], [-3.55, 4.24, 40.83], [-5.56, 2.78, 40.83], [-3.55, 2.79, 38.79], [-5.56, 1.36, 38.79], [-3.55, 5.67, 38.79], [-5.56, 5.67, 36.75], [-3.55, 4.24, 36.75], [-5.56, 2.78, 36.75], [-3.55, 2.79, 34.71], [-5.56, 1.36, 34.71], [-3.55, 5.67, 34.71], [-5.56, 5.67, 32.67], [-3.55, 4.24, 32.67], [-5.56, 2.78, 32.67], [-3.53, 2.8, 30.64], [-5.57, 1.33, 30.7], [-3.52, 5.69, 30.65], [-5.55, 5.56, 28.63], [-3.56, 4.18, 28.69], [-5.56, 2.74, 28.69], [-3.66, 2.28, 26.58], [-5.59, 1.2, 26.79], [-3.6, 5.32, 26.5], [-7.57, 2.63, 46.73], [-9.58, 1.26, 46.72], [-7.57, 5.48, 47.15], [-9.58, 5.65, 45.02], [-7.57, 4.16, 44.94], [-9.59, 2.76, 44.81], [-7.57, 2.74, 42.82], [-9.59, 1.32, 42.8], [-7.57, 5.62, 42.92], [-9.58, 5.67, 40.83], [-7.57, 4.24, 40.83], [-9.58, 2.78, 40.83], [-7.57, 2.79, 38.79], [-9.58, 1.36, 38.79], [-7.57, 5.67, 38.79], [-9.58, 5.67, 36.75], [-7.57, 4.24, 36.75], [-9.58, 2.78, 36.75], [-7.57, 2.79, 34.71], [-9.58, 1.36, 34.71], [-7.57, 5.67, 34.71], [-9.58, 5.67, 32.67], [-7.57, 4.24, 32.67], [-9.58, 2.78, 32.67], [-7.57, 2.79, 30.65], [-9.61, 1.38, 30.61], [-7.58, 5.67, 30.64], [-9.59, 5.69, 28.61], [-7.55, 4.21, 28.63], [-9.55, 2.82, 28.57], [-7.36, 2.61, 26.43], [-9.66, 1.52, 26.48], [-7.71, 5.56, 26.55], [-11.6, 2.63, 46.73], [-13.61, 1.26, 46.72], [-11.6, 5.48, 47.15], [-13.61, 5.65, 45.02], [-11.6, 4.16, 44.94], [-13.61, 2.76, 44.81], [-11.6, 2.74, 42.82], [-13.61, 1.32, 42.8], [-11.6, 5.62, 42.92], [-13.61, 5.67, 40.83], [-11.6, 4.24, 40.83], [-13.61, 2.78, 40.83], [-11.6, 2.79, 38.79], [-13.61, 1.36, 38.79], [-11.6, 5.67, 38.79], [-13.61, 5.67, 36.75], [-11.6, 4.24, 36.75], [-13.61, 2.78, 36.75], [-11.6, 2.79, 34.71], [-13.61, 1.36, 34.71], [-11.6, 5.67, 34.71], [-13.61, 5.67, 32.67], [-11.6, 4.24, 32.67], [-13.61, 2.78, 32.67], [-11.58, 2.8, 30.64], [-13.62, 1.36, 30.61], [-11.6, 5.68, 30.65], [-13.62, 0.01, 28.62], [-11.58, 4.33, 28.55], [-13.62, 2.88, 28.65], [-11.62, 2.9, 26.62], [-13.58, 1.64, 26.53], [-11.63, 0.12, 26.63]], "largest_force_eV_per_A": 0.015}, "notes_on_the_results": {"warnings": ["The slab of VFeSb carries a field, by which its levels are put 0.13 eV lower at the interface than in its middle. The values are less sure for that.", "Alone, the slab of VFeSb has states deep in its gap, as a face that isn't fully reconstructed does. Its bare levels, the dipole and the work may therefore be far from a real surface's, and so may the line-up where the crystals hardly bond.", "In r²SCAN's narrower gaps the two crystals' bands overlap, so charge that passes between them may make the offsets too small."]}, "run_times": ["structure search with the learned potential PET-MAD and D3 (276 atoms): 878 s on 16 vCPUs (AMD EPYC).", "r²SCAN+rVV10 potentials and edges of a bulk crystal in our DFT code, 2 runs (3 to 8 atoms): 5 to 7 s each on 16 vCPUs (AMD EPYC, Intel Xeon).", "HSE06 band edges of a bulk crystal in our DFT code, 2 runs (3 to 8 atoms): 9 to 13 s each on 16 vCPUs (AMD EPYC).", "r²SCAN+rVV10 relaxation of a slab in our DFT code, 6 runs (132 to 276 atoms): 146 to 4,281 s each on 16 vCPUs (AMD EPYC, Intel Xeon).", "r²SCAN+rVV10 single point of a slab in our DFT code, 5 runs (132 to 276 atoms): 73 to 1,046 s each on 16 vCPUs (AMD EPYC, Intel Xeon)."]}